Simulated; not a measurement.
{"formula": "SrIrPtGe2", "space_group": "P4/nmm", "property": "plasma frequency and Fermi velocity", "method": {"name": "r²SCAN", "program": "Our DFT code and BoltzTraP2 26.3.1", "known_error": "In our tests on 28 metals, its plasma frequencies missed the measured ones by 13% in the median and were mostly too high, most of all in the magnets Fe and FeSn, at 1.7 and 2.6 times the measured."}, "notes": ["BoltzTraP2 interpolated the bands from 276 irreducible k-points. The sums over the Fermi surface are at 300 K, without spin–orbit coupling. The plasma frequency is Drude's, unscreened. All electrons are taken to have one mean free path λ, which isn't calculated. Correlations that make electrons heavier are left out."], "structure": {"origin_choice": 2, "cell": {"a": 4.291, "c": 10.394}, "sites": [["Sr", "2c", 0.25, 0.25, 0.251], ["Ir", "2a", 0.75, 0.25, 0], ["Pt", "2c", 0.25, 0.25, 0.6276], ["Ge", "2b", 0.75, 0.25, 0.5], ["Ge", "2c", 0.25, 0.25, 0.8768]], "relaxed_in": "r²SCAN", "starting_structure": "a guess, made by putting other elements into another crystal's structure, and relaxing or resizing it with learned potentials"}, "values": {"plasma_frequency_eV": 4.06, "rms_fermi_velocity_1e5_m_per_s": 5.6, "resistivity_times_mean_free_path_1e-16_ohm_m2": 18.1, "lowest_plasma_frequency_eV": 2.77, "highest_plasma_frequency_eV": 4.57, "resistivity_times_mean_free_path_along_best_axis_1e-16_ohm_m2": 14.0, "resistivity_times_mean_free_path_along_worst_axis_1e-16_ohm_m2": 42.4}, "ground_state": {"method": "r²SCAN", "program": "our DFT code", "energy_above_hull_meV_per_atom": 0, "magnetic_order": "none"}, "repeats": [{"of": "a sum over the Fermi surface", "report": ["Fermi surface at 300 K, on the structure that our DFT code relaxed, by BoltzTraP2 on VASP's bands in r²SCAN without spin–orbit coupling.", "The plasma frequency is 4.58 eV in the ab plane and 2.77 along c, with a root mean square of 4.07. The root-mean-square velocity is 5.61 × 10⁵ m/s. On its own k-mesh and at 300 K, this sum has 0.38 states per eV and atom at the Fermi level.", "With one mean free path for all electrons, the resistivity times that path is 14.0 × 10⁻¹⁶ Ω m² in the ab plane and 42.4 along c, with a harmonic mean of 18.1.", "Each run chooses its own uniform k-mesh, which here has 2,904 points, so part of any difference from another run may be the mesh's."], "run_times": {"this_calculation": ["BoltzTraP2, band interpolation and Boltzmann transport, 3 runs (10 atoms): from 5 s (6 bands, 50 irreducible k-points) to 6 s (7 bands, 276 irreducible k-points) on 4 vCPUs (Intel Xeon), summing to 17 s."]}}], "notes_on_the_results": {"notes": ["The plasma frequency is 4.57 eV in the ab plane and 2.77 along c, with a root mean square of 4.06. On their own k-mesh, these sums have 0.39 states per eV and atom at the Fermi level.", "The resistivity times λ is 14.0 × 10⁻¹⁶ Ω m² in the ab plane and 42.4 along c, with a harmonic mean of 18.1."]}, "run_times": {"this_property": ["Our DFT code, r²SCAN single point with band energies (10 atoms, 256 k-points, bands at 50 k-points): 24 s on 4 vCPUs (AMD EPYC).", "Our DFT code, r²SCAN single point with band energies, 4 runs (10 atoms, 256 k-points): from 12 s (bands at 126 k-points) to 25 s (bands at 320 k-points) on 16 vCPUs (AMD EPYC), summing to 71 s.", "BoltzTraP2, band interpolation and Boltzmann transport, 3 runs (10 atoms): from 4 s (6 bands, 50 irreducible k-points) to 6 s (7 bands, 276 irreducible k-points) on 4 vCPUs (Intel Xeon), summing to 15 s.", "Together these used 22 vCPU-minutes."]}}